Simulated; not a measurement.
{"property": "cleavage with guests", "host": "MoSi2", "host_structure": "C11b", "plane": "(0 0 1)", "guest": "Hf on Mo sites", "coverage": "2.44 per nm², which is 1 in 4 of the plane's own cells", "series": ["The cleavage of C11b MoSi2 on (0 0 1), with guests on Mo sites, 1 in 4 cells", "The cleavage of C11b MoSi2 on (0 0 1), with Hf on Mo sites"], "definition": "The guests lie in an ordered sheet at the cut. The work of separation is the energy to part the crystal at a cut, per unit area, and so is the sum of the two new faces' energies. The rigid one moves the two sides apart with no atom relaxed, and the traction is its slope with the opening. The relaxed work's change for each guest is the guest's energy on the new face less that in the crystal, which is the segregation energy in Rice and Wang's theory of embrittlement. A negative one weakens the crystal. The number of guests is fixed, as in a fast fracture, and every cell is neutral. The relaxed work takes them from their lowest form in the crystal to their lowest on a face, and the rigid one parts the crystal as it has relaxed around them. The rigid values are those of one cut. The cut one layer further along, or one that leaves the guests on the other half, can be weaker. Other defects of the same atoms in the crystal, such as an interstitial guest beside a vacancy, weren't searched, and may be lower. The z axis is the plane's normal, so a slab's upper face is (0 0 1).", "method": "r²SCAN in VASP 6.6.1 (a patched build), on 36 sites that are 11.7 Å thick, in a cell of 6.40 × 6.40 Å, with about 12.5 Å of vacuum once they're apart. The learned potential PET-MAD ranked the plane's cuts, of which r²SCAN's lowest was taken, and searched the clean faces for a reconstruction in this cell. It then relaxed the guest from the faces' outermost Mo sites, and from each sort of Mo site in the crystal, in 22 relaxations. r²SCAN relaxed the lowest forms, and every value and structure here is DFT's. In the crystal the plane's lattice and the cell's lean were held, and its height relaxed on the coarser mesh, so the traction at no opening isn't quite zero. Moments were tried with the guest in the crystal and on a face. In the guest's relaxations, the host's own atoms were given moments only on a face whose clean form has some. Proposed forms in which a layer peels off were left out, since in a metastable crystal they begin another phase. So were clean faces on which the search's heat or hard shakes had put an atom on another element's site, or sunk one metal below another, which takes diffusion. The slab's middle, with 12 of its atoms, was held as in the crystal. The rest was relaxed on 16 k-points, and the energy is on 49 k-points, with Methfessel–Paxton smearing of 0.2 eV and, where its faces differ, a dipole correction. A relaxation had that only if the slab has a gap and its two vacuum levels differ by over 1 eV. The closed cell has the same points in the plane, and its cut was opened by lengthening its third vector, with fewer points along that as it opens, which can move the curve's tail by up to 3% of the work. All values are from plane waves to 600 eV and the PAW datasets Mo_sv_GW, Si and Hf_sv_GW. Stresses were corrected for the basis's Pulay stress. Moments, parallel on each face, were tried on any d elements among the atoms that lose bonds. A magnetic state is given if it's over 4 meV lower, so where moments are just setting in, a traction can be too high by a few per cent of the peak. PBEsol, RPBE and r²SCAN+rVV10 repeated the key energies, and the traction at r²SCAN's peak, as single points on its structures, strained to their own lattices, but for r²SCAN+rVV10, which is on r²SCAN's. The other functionals had the starting moments of r²SCAN's magnetic states, and tried no others. Bader's charges are from critic2. Neighbours are listed out to 3.14 Å, or to 1.22 times the nearest one's distance if that is more, and gaps are those on the k-mesh. There is no spin–orbit coupling, zero-point motion or temperature.", "known_errors": "Values of this sort haven't been checked against measurements. In a few tests, a finer k-mesh, a thicker slab or single points in a second code, our DFT code, moved a guest's change in the relaxed work by about 0.01 eV, or under 1% of its cell's work. A harder search of 9 random cases moved none by over 0.01 eV. Those forms are included, but a face, or a guest on a site, may have a lower one too. The changes in the rigid work and the traction depend far more on the guest's form, and on how it lies to the cut: with N in AlN, two equally low forms give the first as 0.0 and −1.0 eV. ", "change_in_the_relaxed_work_eV_per_guest": {"r2SCAN": -1.52, "PBEsol": -1.37, "RPBE": -1.37, "r2SCAN+rVV10": -1.52}, "agreement_on_that_change": "The methods agree on the sign. They span 0.15 eV, or 10% of their mean size.", "change_in_the_relaxed_work_percent": {"r2SCAN": -12.0, "PBEsol": -10.2, "RPBE": -12.1, "r2SCAN+rVV10": -10.9}, "change_in_the_rigid_work_eV_per_guest": {"r2SCAN": -0.7, "PBEsol": -0.64, "RPBE": -0.64, "r2SCAN+rVV10": -0.71}, "change_in_the_peak_traction_percent": {"r2SCAN": -4.8, "PBEsol": -4.6, "RPBE": -4.7, "r2SCAN+rVV10": -4.7}, "agreement_on_the_traction's_change": "The methods agree on the sign. They span 0.2 percentage points, or 4% of their mean size.", "relaxed_work_of_separation_J_per_m2": {"with_guests": {"r2SCAN": 4.33, "PBEsol": 4.74, "RPBE": 3.82, "r2SCAN+rVV10": 4.88}, "clean": {"r2SCAN": 4.93, "PBEsol": 5.27, "RPBE": 4.35, "r2SCAN+rVV10": 5.48}}, "peak_traction_GPa": {"with_guests": {"r2SCAN": 33.7, "PBEsol": 34.2, "RPBE": 30.7, "r2SCAN+rVV10": 34.6}, "clean": {"r2SCAN": 35.4, "PBEsol": 35.8, "RPBE": 32.2, "r2SCAN+rVV10": 36.3}}, "cut": {"bonds_broken_in_the_cell": "8 Mo–Si of 2.62 Å, 16 Si–Si of 2.63 Å", "outermost_atoms": "4 Si on both faces", "gap_between_its_atomic_planes_ang": 1.33}, "perfect_crystal_r2SCAN": {"space_group": "I4/mmm (139)", "conventional_cell_to_which_the_indices_refer": {"a_ang": 3.202, "c_ang": 7.817}, "atoms": [{"element": "Si", "neighbours_ang": "1 Si at 2.575, 4 Mo at 2.605, 1 Mo at 2.621, 4 Si at 2.628", "bader_charge_e": -0.05}, {"element": "Mo", "neighbours_ang": "8 Si at 2.605, 2 Si at 2.621", "bader_charge_e": 0.09}]}, "guest_in_the_crystal_r2SCAN": {"distance_from_the_cut's_middle_ang": 2.0, "neighbours_ang": "10 Si at 2.668, 4 Mo at 3.202", "bader_charge_e": 1.25, "expansion_along_the_normal_ang": 0.1, "starts_on_the_coarser_mesh": [{"start": "one of the search's", "ended": "as the one given"}], "structure": {"cell_ang": [[6.404, 0.0, 0.0], [0.0, 6.404, 0.0], [-1.601, -1.601, 11.831]], "atoms_ang": ["Si 0.000 0.000 0.695", "Mo 1.607 -1.595 1.991", "Si 0.001 -0.001 3.276", "Si 1.601 -1.601 4.604", "Mo 3.196 -3.196 5.897", "Si 1.602 -1.600 7.192", "Si 3.169 -3.169 8.528", "Si 3.169 -3.169 11.191", "Si 0.000 3.202 0.703", "Mo 1.607 1.595 1.991", "Si 0.000 3.202 3.269", "Si 1.602 1.600 4.612", "Mo 3.196 -0.006 5.896", "Si 1.601 1.601 7.192", "Si 3.170 -0.032 8.528", "Mo 4.803 -1.601 9.859", "Si 3.170 -0.032 11.192", "Si 3.201 -0.001 0.695", "Mo 4.797 -1.595 1.991", "Si 3.202 0.000 3.284", "Si 4.802 -1.600 4.612", "Mo 6.410 -3.196 5.896", "Si 4.803 -1.601 7.192", "Si 6.436 -3.170 8.526", "Mo 8.005 -4.803 9.859", "Si 6.436 -3.170 11.190", "Si 3.202 3.202 0.695", "Mo 4.797 1.595 1.992", "Si 3.201 3.203 3.276", "Si 4.803 1.601 4.619", "Mo 6.410 -0.006 5.897", "Si 4.803 1.601 7.184", "Si 6.437 -0.033 8.528", "Mo 8.005 -1.601 9.859", "Si 6.437 -0.033 11.191", "Hf 4.803 -4.803 9.859"]}}, "guest_on_a_face_r2SCAN": {"face": "upper", "height_over_the_host's_outermost_atom_ang": -0.86, "neighbours_ang": "4 Si at 2.618, 4 Si at 2.819, 1 Si at 3.027", "bader_charge_e": 1.42, "work_function_eV": {"upper_face": 4.33, "lower_face": 4.59}, "starts_on_the_coarser_mesh": [{"start": "one of the search's", "ended": "as the one given"}], "structure": {"cell_ang": [[6.404, 0.0, 0.0], [0.0, 6.404, 0.0], [0.0, 0.0, 22.9]], "atoms_ang": ["Si -0.001 0.001 6.353", "Mo 1.602 -1.602 7.569", "Si 0.004 -0.003 8.843", "Si 1.602 -1.602 10.159", "Mo 3.203 -3.203 11.446", "Si 1.602 -1.602 12.734", "Si 3.210 -3.210 14.067", "Si 3.056 -3.055 16.620", "Si -0.001 3.199 6.353", "Mo 1.602 1.600 7.577", "Si 0.004 3.204 8.843", "Si 1.602 1.600 10.159", "Mo 3.203 -0.001 11.446", "Si 1.602 1.600 12.734", "Si 3.210 0.006 14.067", "Mo 4.804 -1.602 15.298", "Si 3.056 -0.148 16.620", "Si 3.205 0.001 6.353", "Mo 4.804 -1.602 7.577", "Si 3.201 -0.003 8.843", "Si 4.804 -1.602 10.159", "Mo 6.405 -3.203 11.446", "Si 4.804 -1.602 12.734", "Si 6.398 -3.210 14.067", "Mo 8.006 -4.804 15.298", "Si 6.553 -3.055 16.620", "Si 3.205 3.199 6.353", "Mo 4.804 1.600 7.582", "Si 3.201 3.204 8.843", "Si 4.804 1.600 10.159", "Mo 6.405 -0.001 11.446", "Si 4.804 1.600 12.734", "Si 6.398 0.006 14.067", "Mo 8.006 -1.602 15.283", "Si 6.553 -0.148 16.620", "Hf 4.804 -4.804 15.760"]}}, "clean_slab_r2SCAN": {"work_function_eV": 4.6, "largest_move_from_the_crystal's_sites_ang": 0.11}, "rigid_opening_with_guests_r2SCAN": {"columns": ["opening_ang", "energy_J_per_m2", "traction_GPa"], "rows": ["0 | 0.0 | -0.02", "0.25 | 0.383 | 26.1", "0.45 | 0.987 | 32.8", "0.57 | 1.387 | 33.7", "0.65 | 1.655 | 33.4", "0.9 | 2.451 | 30.0", "1.4 | 3.65 | 17.1", "2.2 | 4.41 | 4.88", "apart | 4.766 | –"]}, "rigid_opening_clean_r2SCAN": {"columns": ["opening_ang", "energy_J_per_m2", "traction_GPa"], "rows": ["0 | 0.0 | 0.0", "0.25 | 0.401 | 27.4", "0.45 | 1.034 | 34.5", "0.58 | 1.489 | 35.4", "0.65 | 1.736 | 35.1", "0.9 | 2.577 | 31.8", "1.4 | 3.857 | 18.7", "2.2 | 4.687 | 5.09", "apart | 5.039 | –"]}, "run_times": ["r²SCAN relaxation of the crystal, in VASP (3 atoms): 440 s on 16 vCPUs (AMD EPYC).", "a search of cuts and their faces on the learned potential PET-MAD (9 atoms): 59 s on 16 vCPUs (Intel Xeon).", "r²SCAN relaxation of a slab, in VASP (9 atoms): 159 s on 16 vCPUs (Intel Xeon).", "r²SCAN trial of moments, in VASP (9 atoms): 284 s on 16 vCPUs (AMD EPYC).", "r²SCAN relaxation of a slab, from a shake, in VASP (9 atoms): 330 s on 16 vCPUs (AMD EPYC).", "a search of faces in a wider cell on the learned potential PET-MAD (36 atoms): 459 s on 16 vCPUs (AMD EPYC).", "r²SCAN relaxation of a slab, in VASP, 2 runs (36 atoms): 299 to 718 s each on 32 vCPUs (AMD EPYC).", "r²SCAN trial of moments, in VASP, 3 runs (36 atoms): 540 to 1,728 s each on 32 vCPUs (AMD EPYC).", "r²SCAN relaxation of a slab, from a shake, in VASP (36 atoms): 1,895 s on 32 vCPUs (AMD EPYC).", "a search of a guest's sites on the learned potential PET-MAD (36 atoms): 66 s on 16 vCPUs (Intel Xeon).", "r²SCAN single point of the closed cell, in VASP, 3 runs (36 atoms): 225 to 684 s each on 32 vCPUs (AMD EPYC, Intel Xeon).", "r²SCAN single point of a slab, in VASP, 4 runs (36 atoms): 482 to 2,821 s each on 32 vCPUs (AMD EPYC, Intel Xeon).", "r²SCAN single point of a partly opened cut, in VASP, 14 runs (36 atoms): 562 to 1,127 s each on 32 vCPUs (AMD EPYC, Intel Xeon).", "PBEsol relaxation of the crystal, in VASP (3 atoms): 74 s on 16 vCPUs (AMD EPYC).", "PBEsol single point of the closed cell, in VASP, 2 runs (36 atoms): 348 to 426 s each on 32 vCPUs (AMD EPYC).", "PBEsol single point of a slab, in VASP, 4 runs (36 atoms): 273 to 446 s each on 32 vCPUs (AMD EPYC, Intel Xeon).", "PBEsol single point of a partly opened cut, in VASP, 2 runs (36 atoms): 374 to 407 s each on 32 vCPUs (AMD EPYC).", "RPBE relaxation of the crystal, in VASP (3 atoms): 117 s on 16 vCPUs (AMD EPYC).", "RPBE single point of the closed cell, in VASP, 2 runs (36 atoms): 337 to 750 s each on 32 vCPUs (AMD EPYC).", "RPBE single point of a slab, in VASP, 4 runs (36 atoms): 384 to 747 s each on 32 vCPUs (AMD EPYC).", "RPBE single point of a partly opened cut, in VASP, 2 runs (36 atoms): 376 to 642 s each on 32 vCPUs (AMD EPYC, Intel Xeon).", "r²SCAN+rVV10 single point of the closed cell, in VASP, 2 runs (36 atoms): 371 to 614 s each on 32 vCPUs (AMD EPYC).", "r²SCAN+rVV10 single point of a slab, in VASP, 4 runs (36 atoms): 496 to 1,333 s each on 32 vCPUs (AMD EPYC).", "r²SCAN+rVV10 single point of a partly opened cut, in VASP, 2 runs (36 atoms): 942 to 1,399 s each on 32 vCPUs (AMD EPYC, Intel Xeon).", "r²SCAN relaxation of the crystal with its guest, in VASP (36 atoms): 698 s on 32 vCPUs (AMD EPYC)."]}